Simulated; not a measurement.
{"formula": "ScTiRh4Al2", "space_group": "P4/mmm", "property": "Bader charges", "method": {"name": "r²SCAN, with Bader's analysis of the density", "program": "our DFT code", "known_error": "In our tests on over 100 crystals, our DFT code's and VASP's mean charges of an element differed by 0.01 e in the median, and by about 0.3 e at most, in perchlorates, where our DFT code's match a calculation with all the electrons."}, "notes": ["Sites are numbered by element in the order of the structure's list, and are given only where an element's atoms differ by 0.05 e or more.", "A Bader charge is not an oxidation state: in a salt it's usually smaller, and in an alloy it also counts how the atoms share the space.", "Our own script averages the atoms' charges, and gives any maximum of the density on a bond between two like atoms of a non-metal or metalloid to those atoms.", "Electrons between the atoms, as in an electride, count as an atom's unless the density has a maximum there."], "values": {"mean_charges_e": {"Sc": 1.58, "Ti": 1.54, "Rh": -1.64, "Al": 1.73}, "charges_of_unlike_sites_e": {"Al1": 1.85, "Al2": 1.6}, "mean_basin_volumes_Å3": {"Sc": 9.2, "Ti": 8.9, "Rh": 20.8, "Al": 6.8}}, "structure": {"cell": {"a": 4.329, "c": 6.141}, "sites": [["Sc", "1a", 0, 0, 0], ["Ti", "1d", 0.5, 0.5, 0.5], ["Rh", "4i", 0, 0.5, 0.2583], ["Al", "1b", 0, 0, 0.5], ["Al", "1c", 0.5, 0.5, 0]], "relaxed_in": "r²SCAN", "starting_structure": "a guess, made by putting other elements into another crystal's structure, and relaxing or resizing it with learned potentials"}, "ground_state": {"method": "r²SCAN", "program": "our DFT code", "energy_above_hull_meV_per_atom": 0, "magnetic_order": "none"}, "run_times": {"this_property": ["Our DFT code, r²SCAN single point with Bader charges (8 atoms, 768 k-points): 25 s on 4 vCPUs (AMD EPYC)."]}}